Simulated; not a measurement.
{"series": "Thermal ALD from TiBr4 and SiCl4 and then H2", "what_changes": "the film or its face", "about": "These values are gathered from the members' own records, and the series may have further members that aren't given here. A pair of members is compared in the methods that have both. The methods disagree on it if two put it in opposite orders, each by more than any stated margin, and it's otherwise too close to tell if one is within that margin. Signs are counted likewise. A percentage is null where the mean size is within the margin. Agreement between methods doesn't show that they're right.", "quantities": [{"quantity": "the width of the film's window of self-limited growth up to 400 °C, in K (25 for each temperature in it)", "methods_and_checks": ["Our own mean-field simulations of thermal ALD on one face of the film, every 25 °C from 50 to 650 °C, with rate constants from plane-wave DFT: rev-vdW-DF2's structures and vibrations, and each functional's single points. Doses are 10 Pa of the precursor for 2 s and 100 Pa of each co-reactant for 10 s. optB88-vdW is close kin to rev-vdW-DF2, and RPBE has no dispersion, which can give a molecule a false barrier to landing. The model has only the film's own surface and buries free carbon only where a quantity says so, so it can miss the decomposition that ends a real window. It assumes that by-products never return, so that an uphill cycle can run, that a dose of Si or B limits itself, and that just one layer of a compound film can react in a cycle, and mixes freely. It also assumes that H and a co-reactant's own species don't crowd the precursor's, though in DFT's layers they do. Many windows rest on that, so a note gives rev-vdW-DF2's value with shared crowding where it differs. Each cycle has its own list of steps, whose choice can change a carbon-bearing precursor's growth hundreds of times, and decide whether there is any. A full layer can jam, since a step's products need their whole size in it, which can give a false lack of growth. Growth can be very sensitive to those sizes: making one residue 7% smaller cut one cycle's a hundredfold, and giving fragments that differ only in H their own sizes, in place of one, moved some onsets by over 200 K, in several functionals alike. Growth counts as the film's where it's near its composition, the precursor doesn't go on depositing with its residues, and no one foreign solid stays favoured, with over one atom a nm² of its foreign elements on the face, through all the doses (in unlimited growth, the precursor's) of the last cycle, or of most of the last ones where they swing. One usually is after some dose, so a real film may be impure. Growth doesn't count as self-limited where a longer dose of the precursor, or of a co-reactant with Al or Zn, was found to raise the deposit steeply, to several layers. All four functionals put every checked deposition from a halide, a carbonyl or RuO4 too far uphill, by about half of its enthalpy's mean size, so a lack of growth, or etching, may be false even where they agree. This model missed our pass mark against published processes (70% of each outcome right, and temperatures within 50 K, better than guessing their median and 75% in order). So did an earlier version, whose cases guided its changes. It ran at its own doses, on flat faces, and is fitted to no case, but wasn't built blind to any. Growth counted, self-limited or not, at any temperature that the paper tried, unless one foreign solid stayed favoured. The figures are rev-vdW-DF2's. Its new cases are too few for a pass. Of 6 processes that grew the metal, it grew it in 3, but all of those are just old cases with one more dose. In 6 that grew an oxide or a nitride, it grew no metal, but nothing else either. For 7 precursors, its temperatures of decomposition were a mean 219 K from the published ones (42% of the absolute temperature; +162 K with its sign), or 120 K (23%; +40 K) if their carbon can become graphite, against 85 K for guessing their median. Many of the published ones are only upper bounds, and one is disputed. On the old cases, which are no test of the changes, it grew the metal in 19 of the 24 that did (RPBE in 4, and rev-vdW-DF2 in 2 if every adsorbate crowds every other), and wrongly in 3 of the 11 that didn't. It was off by 78 K (16%; +58 K) in 18 lowest reported temperatures of growth, against 47 K for guessing, and by 267 K (50%; +255 K) in 8 of decomposition, or 126 K (24%; +37 K) with graphite, against 86 K. Temperatures outside 50 to 650 °C count as those ends, and without graphite 9 of the 15 precursors didn't decompose below 650 °C. Most of the processes that grew the metal burn the ligands of Ru, Rh or Ir, and none confirms the model's growth from a chloride, or of a silicide or an aluminide. The model also missed our pass mark on published processes for Co, Cu, Ni, Pt, W and four nitrides, with no silicide or aluminide among them. They were listed beforehand, but the model was then changed after runs on closely related cycles, and a few weren't calculated. In rev-vdW-DF2 it grew the metal in 13 of 15 that did (7 if every adsorbate crowds every other, and 4 in RPBE), though two of those were only a Cu precursor's own decomposition. The count stayed at 13 until more of nitrogen's steps were added, which made it 14, but that came after these results had been seen, so the gain is no test. It grew the metal in just 2 of 12 more that had been set aside as poorer tests. It grew a conducting nitride in 2 of 10 that did, and only from 450 °C. Of 28 that gave an oxide, another nitride or nothing, it wrongly grew the conductor in 11 (4 with that crowding), and nothing in 14. With O₂ or O₃ as the only co-reactant, all 12 processes of Co, Cu, Ni and W really gave oxides, but it gave the metal in 7. It was off by a mean 122 K (23% of the absolute temperature; +89 K with its sign) in 11 lowest reported temperatures of growth, most of all on the nitrides, against 79 K for guessing their median. In 11 temperatures of decomposition, many only bounds and none on Cu or Ni, it was off by 264 K (51%; +264 K), or 135 K (26%; +84 K) with graphite, against 66 K. Those figures count as 650 °C the 2 that didn't grow below that, and the 7 that didn't decompose (1 with graphite)."], "members": [{"member": "C49-TiSi₂(021)", "rev-vdW-DF2": 0.0, "r²SCAN+rVV10": 0.0, "optB88-vdW": 0.0, "RPBE": 0.0}, {"member": "C54-TiSi₂(111)", "note": "Near or below the simulated amounts of Si*, DFT's layers rebuild the face or react, so their saturation is unsure, and a real face may go on reacting.", "rev-vdW-DF2": 0.0, "r²SCAN+rVV10": 0.0, "optB88-vdW": 0.0, "RPBE": 0.0}, {"member": "C54-TiSi₂(131)", "note": "With shared crowding, 0 K. Up to 400 °C the film is etched as TiBr3 in only some functionals (400 °C in r²SCAN+rVV10; 325 to 400 °C in RPBE), so that may be their error.", "r²SCAN+rVV10": 0.0, "optB88-vdW": 0.0, "RPBE": 0.0}, {"member": "TiSi(210)", "note": "In rev-vdW-DF2 at 375 °C a dose converts or removes nearly all of the main solid in the one layer within reach, so with a deeper reach it might go on.", "rev-vdW-DF2": 0.0, "r²SCAN+rVV10": 0.0, "optB88-vdW": 0.0, "RPBE": 0.0}]}]}